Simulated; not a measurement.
{"property": "ideal compressive strength", "host": "LiNbO3", "host_structure": "LiNbO3-type", "load": "compression along [2 -1 -1 0]", "series": ["Ideal strengths of LiNbO3-type LiNbO3", "The ideal strength of LiNbO3-type crystals in compression along [2 -1 -1 0]"], "definition": "The crystal is shortened along [2 -1 -1 0], which is z, with its atoms and the other five stresses relaxed. The stress and strain along z count as positive in compression. The x axis is along [0 1 -1 0]. The ideal strength is the first peak of the true stress against the engineering strain, along a path that keeps the cell's periodicity and the symmetry that the load leaves. It is an upper bound for a crystal with no defects, and real ones usually fail far below it.", "method": "r²SCAN, PBEsol and RPBE each relaxed the crystal and followed its own path, in VASP 6.6.1 (a patched build), in a cell of 10 atoms with 200 k-points and Gaussian smearing of 0.07 eV. All values are from plane waves to 600 eV and the PAW datasets Li_sv_GW, Nb_sv_GW and O_GW_new. Stresses were corrected for the basis's Pulay stress. An optimiser of ours relaxed whatever the load's symmetry leaves free, until what was left should change the stress by about 1% or 0.02 GPa, though a point, even the peak, can be some 6% high where the crystal is about to give way. The highest point was then nudged, within that symmetry, and relaxed again more tightly. A fall of under 2% or 0.03 GPa isn't counted as a peak. The peak is the highest calculated point, so its strain can be off by half a step, and its stress can be about 2% low. HSE06 is a single point at r²SCAN's peak, on 27 k-points. Its stress is the slope of its energy along that path, with r²SCAN's change to the finer mesh added, so it only estimates its own peak. The runs had no spin. r²SCAN's path was tested near its highest stress, and further back if it was unstable there. The test took the phonons by finite displacements (Phonopy), at the 2 wavevectors of a supercell of 20 atoms with 48 k-points, and long waves in every direction from the elastic constants under that stress. It misses instabilities at other wavevectors, and any that has healed by that strain. Wavevectors are in the conventional cell's reciprocal vectors. Gaps are those on the k-mesh. There is no spin–orbit coupling, zero-point motion or temperature.", "known_errors": "Values of this sort haven't been checked against measurements. In a sample of cases, a finer k-mesh with less smearing moved most peaks by under 1%, but several metals' by up to 7%. Where a curve pauses, the mesh can also decide whether that pause counts as the first peak, and so change the value severalfold. Single points in a second code, our DFT code, on the same structures gave most peak stresses within 2%, and all over 1 GPa within 6%. Where PBEsol's peak was estimated in the same way as HSE06's, as a test, it missed that functional's own by 1% at the median, but by over 10% in a few cases.", "peak_stress_GPa": {"r2SCAN": 21.2, "PBEsol": 19.9, "RPBE": 13.0, "HSE06": 21.5}, "agreement": "The methods span 8.5 GPa, or 45% of their mean size.", "strain_at_the_peak_percent": {"r2SCAN": 14.0, "PBEsol": 14.0, "RPBE": 10.4}, "how_the_path_ends": {"r2SCAN, PBEsol and RPBE": "The stress passes through a smooth peak."}, "earlier_instability": "In r²SCAN no tested phonon or long wave is clearly unstable at a strain of 14.0%, where the stress is 100% of its highest.", "peak_stress_over_modulus_under_this_load_r2SCAN": 0.121, "unstrained_crystal": {"space_group": "R3c (161)", "conventional_cell_to_which_the_indices_refer": {"r2SCAN": {"a_ang": 5.136, "c_ang": 13.883, "gamma": 120.0}, "PBEsol": {"a_ang": 5.135, "c_ang": 13.827, "gamma": 120.0}, "RPBE": {"a_ang": 5.25, "c_ang": 14.182, "gamma": 120.0}}, "modulus_under_this_load_from_the_elastic_constants_r2SCAN_GPa": 176, "the_same_from_a_parabola_through_the_path's_first_three_points_r2SCAN_GPa": 168, "structure_r2SCAN": {"cell_ang": [[1.483, 4.628, 2.568], [1.483, 4.628, -2.568], [-2.965, 4.628, 0.0]], "atoms_ang": ["Li 0.000 3.916 0.000", "Li 0.000 10.857 0.000", "Nb 0.000 -0.002 0.000", "Nb 0.000 6.940 0.000", "O -1.437 5.503 -0.653", "O 0.153 5.503 1.571", "O 1.284 5.503 -0.918", "O -0.198 7.816 -1.651", "O 1.529 7.816 0.653", "O -1.330 7.816 0.997"]}}, "path_r2SCAN": {"columns": ["strain_percent", "stress_GPa", "energy_meV_per_atom", "volume_change_percent", "strain_along_x_percent", "strain_along_y_percent", "the_Nb–O_bond_that_stretches_most_ang", "gap_eV"], "rows": ["0.0 | 0.0 | 0.0 | 0.0 | 0.0 | 0.0 | 2.135 | 4.0", "0.8 | 1.39 | 0.4 | -0.4 | 0.2 | 0.2 | 2.151 | 4.0", "2.0 | 3.63 | 2.5 | -1.0 | 0.5 | 0.5 | 2.175 | 3.98", "4.0 | 7.41 | 10.1 | -2.0 | 1.1 | 1.0 | 2.211 | 3.91", "6.0 | 11.2 | 22.8 | -2.9 | 1.8 | 1.5 | 2.248 | 3.83", "8.0 | 14.7 | 40.6 | -3.7 | 2.6 | 2.1 | 2.288 | 3.73", "10.0 | 17.8 | 63.2 | -4.4 | 3.6 | 2.6 | 2.332 | 3.62", "12.0 | 20.1 | 90.0 | -4.9 | 4.8 | 3.2 | 2.386 | 3.5", "14.0 | 21.2 | 119.8 | -5.0 | 6.4 | 3.9 | 2.467 | 3.39", "16.0 | 20.4 | 150.6 | -4.7 | 8.6 | 4.7 | 2.575 | 3.34"]}, "tests_of_stability_r2SCAN": {"columns": ["strain_percent", "lowest_phonon", "stiffness_of_the_softest_long_wave_GPa"], "rows": ["14.0 | 2.47 THz at Γ | 2.5"]}, "path_PBEsol_strain_percent_and_stress_GPa": "0.0 0.01; 0.8 1.33; 2.0 3.44; 4.0 6.96; 6.0 10.4; 8.0 13.7; 10.0 16.5; 12.0 18.8; 14.0 19.9; 16.0 19.3", "path_RPBE_strain_percent_and_stress_GPa": "0.0 0.02; 0.8 1.06; 2.0 2.7; 4.0 5.73; 6.0 8.74; 8.0 11.3; 10.0 13.0; 10.4 13.0; 11.0 12.9; 11.5 12.9; 12.0 12.2", "at_the_highest_stress_r2SCAN": {"space_group": "Cc (9)", "stresses_xx_yy_zz_yz_xz_xy_GPa_tension_positive": [-0.01, -0.01, -21.2, 0.0, 0.0, -0.01], "bonds_in_the_cell_with_their_lengths_unstrained_and_here_ang": ["2 Nb–O: 2.13 to 2.47", "2 Li–O: 2.24 to 2.35", "2 Nb–O: 1.88 to 1.95", "2 Nb–O: 1.88 to 1.90", "2 Li–O: 2.05 to 2.06", "2 Li–O: 2.05 to 1.99", "2 Li–O: 2.24 to 2.17", "2 more sets", "2 Nb–O: 2.13 to 2.01", "2 Li–O: 2.05 to 1.89", "2 Li–O: 2.24 to 2.04"], "structure": {"cell_ang": [[1.712, 4.851, 2.209], [1.712, 4.851, -2.209], [-3.022, 4.722, 0.0]], "atoms_ang": ["Li 0.012 4.165 0.086", "Li 0.214 11.377 -0.086", "Nb 0.165 -0.018 -0.117", "Nb 0.366 7.194 0.117", "O -1.401 5.642 -0.630", "O 0.249 5.679 1.437", "O 1.567 5.748 -0.694", "O 0.056 8.109 -1.515", "O 1.822 8.132 0.630", "O -1.262 8.040 0.772"]}}, "gaps_there_on_HSE06's_mesh_eV": {"HSE06": 4.46, "r2SCAN": 3.42}, "run_times": ["r²SCAN relaxation of the crystal, in VASP (10 atoms): 653 s on 32 vCPUs (AMD EPYC).", "r²SCAN relaxations along the path, in VASP, 2 runs (10 atoms): 1,103 to 1,245 s each on 32 vCPUs (AMD EPYC, Intel Xeon).", "HSE06 single point at the peak, in VASP (10 atoms): 671 s on 32 vCPUs (AMD EPYC).", "r²SCAN single point at the peak, in VASP (10 atoms): 37 s on 32 vCPUs (AMD EPYC).", "r²SCAN phonons and stiffness of the unstrained crystal, in VASP (20 atoms): 1,820 s on 32 vCPUs (AMD EPYC).", "r²SCAN phonons and stiffness of the strained crystal, in VASP (20 atoms): 3,313 s on 32 vCPUs (AMD EPYC).", "PBEsol relaxation of the crystal, in VASP (10 atoms): 86 s on 32 vCPUs (AMD EPYC).", "PBEsol relaxations along the path, in VASP (10 atoms): 702 s on 32 vCPUs (Intel Xeon).", "RPBE relaxation of the crystal, in VASP (10 atoms): 157 s on 32 vCPUs (Intel Xeon).", "RPBE relaxations along the path, in VASP, 2 runs (10 atoms): 572 to 1,244 s each on 32 vCPUs (AMD EPYC, Intel Xeon)."]}